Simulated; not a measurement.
{"series": "Crystals of N and V", "what_changes": "the composition, and with it the structure", "about": "These values are gathered from the members' own records, and the series may have further members that aren't given here. A pair of members is compared in the methods that have both. The methods disagree on it if two put it in opposite orders, each by more than any stated margin, and it's otherwise too close to tell if one is within that margin. Signs are counted likewise. A percentage is null where the mean size is within the margin. Agreement between methods doesn't show that they're right.", "quantities": [{"quantity": "the static energy of formation from the elements, in eV an atom", "methods_and_checks": ["Plane-wave PAW DFT, with no Hubbard U or spin–orbit coupling. rev-vdW-DF2 made the structures, and the other functionals are single points on those. Each energy had a search for lower electronic states, and is extrapolated to no smearing. optB88-vdW is close kin to rev-vdW-DF2, so their agreement shows little, and RPBE has no dispersion, which leaves layered and molecular crystals strained or unbound. N is counted from the free molecule. This sort of solid hasn't been checked against measurements here."], "members": [{"member": "VN in Fm-3m (225)", "rev-vdW-DF2": -1.145, "r²SCAN+rVV10": -1.232, "optB88-vdW": -1.16, "RPBE": -0.785}, {"member": "V8N in P4_2/mnm (136)", "rev-vdW-DF2": -0.366, "r²SCAN+rVV10": -0.402, "optB88-vdW": -0.365, "RPBE": -0.297}], "agreement": {"margin": 0.01, "all methods": {"on_each_member's_sign": {"agree": 2, "disagree": 0}, "on_each_pair's_order": {"agree": 1, "disagree": 0}}, "r²SCAN+rVV10 against rev-vdW-DF2": {"on_each_member's_sign": {"agree": 2, "disagree": 0}, "on_each_pair's_order": {"agree": 1, "disagree": 0}, "mean_difference": -0.0615, "mean_absolute_difference_as_percent_of_the_mean_size": 8.1, "mean_absolute_difference_in_changes_between_members_as_percent_of_their_mean_size": 6.5}, "optB88-vdW against rev-vdW-DF2": {"on_each_member's_sign": {"agree": 2, "disagree": 0}, "on_each_pair's_order": {"agree": 1, "disagree": 0}, "mean_difference": -0.007, "mean_absolute_difference_as_percent_of_the_mean_size": 1.1, "mean_absolute_difference_in_changes_between_members_as_percent_of_their_mean_size": 2.1}, "RPBE against rev-vdW-DF2": {"on_each_member's_sign": {"agree": 2, "disagree": 0}, "on_each_pair's_order": {"agree": 1, "disagree": 0}, "mean_difference": 0.214, "mean_absolute_difference_as_percent_of_the_mean_size": 28.4, "mean_absolute_difference_in_changes_between_members_as_percent_of_their_mean_size": 37.4}}}]}